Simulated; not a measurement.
{"property": "segregation of a dopant, solute or vacancy to a planar fault", "host": "Pt", "host_structure": "fcc", "fault": "top of the slip by 1/6[1 1 -2] on (1 1 1)", "guest": "Ta on a site of Pt", "series": ["Guests on sites of Pt at the top of the slip by 1/6[1 1 -2] on (1 1 1) in fcc Pt"], "definition": "A segregation energy is that of the cell with the guest at a site, less that with it at the reference, 10.3 Å from the fault's middle. A negative one means that the fault binds the guest. The crystal has slipped by 0.88 of the vector, where its energy is highest, so a negative one lowers the barrier to slip.", "method": "r²SCAN, with plane waves and PAW, in a fixed periodic cell of 120 sites, in which the faults lie 23 Å apart and the guest 9.7 Å from its images. The learned potential PET-MAD, which knows no charge, relaxed 15 starts, with the guest or its neighbours pushed off each site. r²SCAN relaxed every atom, from each ideal site, keeping each start's symmetry, with each atomic plane's centre held sideways. The plane waves faded out smoothly about a cutoff of 570 eV, with Gaussian smearing of 0.2 eV, and energies are taken to zero width. It was relaxed on 4×4×1 k-points, and its energy is on 7×7×2. The DFT code's search for lower electronic states ran on each final structure, on the coarser mesh, and included magnetic ones. PBEsol and RPBE repeated the main sites as single points on r²SCAN's structures, at 330 and 330 eV. The structures were scaled by 0.994 for PBEsol and 1.013 for RPBE, which brings the pure host to that functional's own volume. There is no spin–orbit coupling, and no vibration or temperature. Neighbours are listed out to 3.40 Å, or to 1.22 times the nearest one's distance if that is more.", "known_errors": "These segregation energies haven't been checked against measurements. Wider or longer cells, or denser k-meshes, moved the energies of ten substitutional solutes in nonmagnetic elemental metals by 0.005 eV (5%) on average, and at most by 0.02. Larger cells weren't tried in compounds. A search with three times the starts and no symmetry changed one of 13 cases drawn at random, none of them an interstitial, by over 0.01 eV. That was Ni in TiN, by 0.06, which can leave its site in several directions. A metal's expansion is an estimate, corrected by the finer mesh's stress and a guessed stiffness, and can differ by 0.05 Å from its relaxed structure's.", "segregation_energy_on_the_site_nearest_the_fault's_middle_eV": {"r2SCAN": -0.049, "PBEsol": -0.066, "RPBE": -0.048}, "agreement": "The methods agree on the sign. They span 0.018, or 33% of their mean size.", "lowest_site_near_the_fault": {"height_ang": -3.47, "segregation_energy_eV": {"r2SCAN": -0.085, "PBEsol": -0.092, "RPBE": -0.079}}, "sites": [{"height_ang": -1.17, "segregation_energy_eV": {"r2SCAN": -0.049, "PBEsol": -0.066, "RPBE": -0.048}, "r2SCAN": {"without_the_guest": {"neighbours_ang": "8 Pt at 2.787, 3 Pt at 2.806, 1 Pt at 2.950", "bader_charge_e": -0.01}, "neighbours_ang": "2 Pt at 2.730, 2 Pt at 2.739, 3 Pt at 2.762, 4 Pt at 2.776, 1 Pt at 2.859", "move_off_the_site_ang": 0.05, "bader_charge_e": 1.92, "segregation_on_the_coarser_mesh_eV": -0.034}}, {"height_ang": -3.47, "segregation_energy_eV": {"r2SCAN": -0.085, "PBEsol": -0.092, "RPBE": -0.079}, "r2SCAN": {"without_the_guest": {"neighbours_ang": "3 Pt at 2.782, 6 Pt at 2.787, 3 Pt at 2.806", "bader_charge_e": 0.01}, "neighbours_ang": "2 Pt at 2.743, 2 Pt at 2.747, 5 Pt at 2.754, 3 Pt at 2.773", "move_off_the_site_ang": 0.06, "bader_charge_e": 1.93, "segregation_on_the_coarser_mesh_eV": -0.083}}, {"height_ang": -5.74, "segregation_energy_eV": {"r2SCAN": -0.048}, "r2SCAN": {"without_the_guest": {"neighbours_ang": "6 Pt at 2.784, 6 Pt at 2.787", "bader_charge_e": 0.0}, "neighbours_ang": "3 Pt at 2.738, 9 Pt at 2.752", "move_off_the_site_ang": 0.01, "bader_charge_e": 1.93, "segregation_on_the_coarser_mesh_eV": -0.056}}, {"height_ang": -8.01, "segregation_energy_eV": {"r2SCAN": -0.013}, "r2SCAN": {"without_the_guest": {"neighbours_ang": "12 Pt at 2.786", "bader_charge_e": 0.0}, "neighbours_ang": "6 Pt at 2.745, 6 Pt at 2.753", "move_off_the_site_ang": 0.01, "bader_charge_e": 1.92, "segregation_on_the_coarser_mesh_eV": -0.021}}, {"height_ang": -10.29, "role": "the reference", "stands_at_eV": 0.0, "r2SCAN": {"without_the_guest": {"neighbours_ang": "12 Pt at 2.787", "bader_charge_e": 0.0}, "neighbours_ang": "5 Pt at 2.746, 5 Pt at 2.751, 2 Pt at 2.755", "move_off_the_site_ang": 0.0, "bader_charge_e": 1.92}}], "change_in_the_fault's_energy_for_each_percent_of_those_sites_mJ_per_m2": {"about": "It's an estimate for dilute guests spread at random, with no segregation. One part sums the energies on the 6 atomic planes of Pt nearest the fault, and is uncertain by about 1.9, from the reference alone. The other is from the fault's own stress, as each per cent changes the lattice by +0.033%, taken as alike along all axes.", "r2SCAN": -7.2, "its_parts": {"from_the_sites": -8.7, "from_the_lattice": 1.4}}, "relaxation_volume_at_the_reference_from_the_cell's_pressure_r2SCAN_ang3": 1.5, "clean_fault_r2SCAN": {"energy_mJ_per_m2": 338, "expansion_along_the_normal_ang": 0.09, "volume_for_each_site_ang3": 15.37}, "perfect_crystal_r2SCAN": {"space_group": "Fm-3m (225)", "unstrained_cell_to_which_the_indices_refer": {"a_ang": 3.942, "b_ang": 3.942, "c_ang": 3.942, "alpha": 90.0, "beta": 90.0, "gamma": 90.0}, "bulk_modulus_at_fixed_shape_and_sites_GPa": 271}, "structures_r2SCAN": {"about": "The atoms are those nearest the guest, in Å from it, with z along the fault's normal.", "cell_ang": [[8.361, -4.827, 0.0], [0.0, 9.655, 0.0], [-0.167, 1.513, 22.847]], "at_a_height_of_-1.17_ang": ["Ta 0.000 0.000 0.000", "Pt -0.131 1.537 2.252", "Pt 1.267 -0.885 2.250", "Pt -1.342 -2.386 -0.050", "Pt -2.738 0.027 -0.047", "Pt -1.360 2.402 -0.036", "Pt -1.348 -0.781 -2.281", "Pt 1.403 -2.380 -0.041", "Pt 0.026 1.595 -2.269", "Pt 1.409 2.389 -0.022", "Pt 1.395 -0.778 -2.270", "Pt 2.778 0.023 -0.025", "Pt -1.525 -0.883 2.251", "Pt 2.663 1.537 2.312", "Pt -2.791 1.641 -2.345", "Pt 0.026 -3.241 -2.347", "Pt 2.838 1.638 -2.337", "Pt -2.947 1.522 2.298", "Pt -0.154 -3.315 2.296", "Pt -0.139 -0.083 4.575", "Pt 1.248 3.946 2.299", "Pt 4.041 -0.894 2.298", "Pt -4.142 -2.394 -0.053", "Pt -1.553 3.932 2.291", "Pt 2.631 -3.313 2.289", "Pt -4.140 -0.776 -2.349", "Pt -4.162 2.438 -0.048", "Pt -2.742 -3.200 -2.350", "Pt 0.032 -4.826 -0.048", "Pt -1.369 0.818 -4.574"], "at_the_reference": ["Ta 0.000 0.000 0.000", "Pt -0.001 1.585 -2.239", "Pt 1.374 0.790 2.242", "Pt 1.374 -0.797 -2.240", "Pt -1.375 0.790 2.243", "Pt -1.376 -0.797 -2.240", "Pt -0.001 -1.591 2.241", "Pt 1.376 2.382 0.003", "Pt 2.751 -0.003 0.001", "Pt -1.377 2.382 0.004", "Pt -2.752 -0.003 0.002", "Pt 1.375 -2.387 0.001", "Pt -1.377 -2.387 0.001", "Pt 2.813 1.623 -2.282", "Pt -2.814 1.623 -2.281", "Pt 0.000 3.248 2.286", "Pt -0.001 -3.254 -2.282", "Pt 2.814 -1.628 2.285", "Pt -2.816 -1.628 2.285", "Pt -1.396 0.803 -4.530", "Pt -0.001 1.609 4.531", "Pt 1.395 0.803 -4.530", "Pt -1.400 4.000 -2.271", "Pt -1.395 -0.809 4.530", "Pt 1.394 -0.808 4.529", "Pt 4.164 0.788 2.274", "Pt 0.000 -1.614 -4.531", "Pt 2.766 3.211 2.274", "Pt 4.165 -0.792 -2.271", "Pt -4.165 0.788 2.274"]}, "run_times": ["r²SCAN relaxation of the perfect crystal, in the DFT code (1 atoms): 16 s on 8 vCPUs (AMD EPYC).", "r²SCAN single points of the perfect crystal, in the DFT code (10 atoms): 279 s on 8 vCPUs (AMD EPYC).", "r²SCAN relaxations and single points along a slip, in the DFT code, 2 runs (10 atoms): 552 to 7,448 s each on 16 vCPUs (Intel Xeon, Intel Xeon 6975P-C).", "a search of a guest's sites and forms on the learned potential PET-MAD (120 atoms): 43 s on 16 vCPUs (Intel Xeon).", "r²SCAN runs of the wide cell without a guest, in the DFT code, 2 runs (120 atoms): 463 to 2,115 s each on 16 vCPUs (AMD EPYC 9755, Intel Xeon 6975P-C).", "r²SCAN relaxation and single point of a guest at one site, in the DFT code, 5 runs (120 atoms): 97 to 113 s each on one H100.", "PBEsol search for the perfect crystal's volume, in the DFT code (1 atoms): 5 s on 8 vCPUs (AMD EPYC).", "PBEsol single points on r²SCAN's structures, in the DFT code, 3 runs (120 atoms): 1,016 to 3,244 s each on 16 vCPUs (Intel Xeon).", "RPBE search for the perfect crystal's volume, in the DFT code (1 atoms): 5 s on 8 vCPUs (AMD EPYC).", "RPBE single points on r²SCAN's structures, in the DFT code, 3 runs (120 atoms): 659 to 2,034 s each on 16 vCPUs (AMD EPYC, Intel Xeon)."]}